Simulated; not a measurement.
{"material": "P6₃/mmc Lu(10-11) on R-3m BaNiF₆(11-20)", "family": "metals on semiconductors and insulators", "design": {"substrate": "BaNiF6", "film": "Lu", "fit": 1}, "method": "Our DFT code. r²SCAN+rVV10 with PAW at 480 eV and a dipole correction, on two stoichiometric slabs that meet at one interface, in vacuum. A metal's slab is about 12 Å thick, and another's about 18 to 22 Å, or less in the densest crystals. The learned potential PET-MAD, with D3, thins the strained film, relaxes each slab's far face, and searches the placings of a few stored endings. It moves a magnetic metal, and some other magnets, only as a whole, and those thin as a usual metal does. For up to three pairs of endings, DFT then relaxes up to 6 Å on each side of the interface, with the rest of the film rigid, and the same atoms of each slab alone. The values are those of the pair with the highest work of separation less the cost of its two cuts, which is the potential's less what the bare slabs gain in DFT. Band edges are the unstrained bulk crystals' in HSE06, plus spin–orbit shifts from r²SCAN in VASP where an element is as heavy as Cu (in a magnet, only with Se, Br, Te or I). They are lined up by the atoms' potentials in each slab's middle, and followed to the interface along any field there. Where a metal's carriers enter r²SCAN's own bands, they are read just behind the relaxed atoms. The crystals were relaxed once beforehand in VASP's r²SCAN+rVV10, and PET-MAD ranked their faces.", "check_against_measurements": {"summary": "The barriers were compared with published measurements on 249 pairs, whatever face was measured and with a pair's two barriers related by its measured gap, and were 0.45 eV off for electrons and 0.53 for holes (root mean square), with the largest misses on wide gaps. Their differences between two substrates under one metal beat predicting none, though for electrons only narrowly without the gaps of over 5 eV, but those between two metals on one substrate didn't: they were 0.44 eV off against 0.38, though 70% of those measured at 0.2 eV or more had the right sign. The works were compared with those of 62 pairs, mostly from liquid drops on ceramics or glass and then raised by 28% (the median by which the solid metals' calculated surface energies exceed their liquids' measured surface tensions), and were 0.76 J/m² too high on average, most of all on nitrides, SiC and diamond, and their differences were worse than predicting none (1.04 against 0.54 J/m²). The dipole is unchecked. Where two metals' barriers were calculated to differ by 0.65 eV or more, the measured difference was typically a third of that, so a ranking of metals is the calculation's, and may not hold in real contacts. The 25 electron barriers that were calculated at 0.6 eV or less, with 1.5 eV or more for holes, were 0.5 eV too low on average. About a fifth of the library was added after this comparison: most of its magnets, ordered alloys and semimetals, every crystal of over 24 atoms, and those with Pr, Nd or a noble gas. Eleven electron barriers with those metals, seven of them Cr's, were then 0.77 eV off, or 0.43 without Cr on BN, which was 2.2 eV too low. Three more were stopped unfinished.", "properties": {"electron barrier": {"bar": "missed, with an error in a change of substrate of 0.63 eV, against a bar of 0.40 and 1.31 for predicting no change", "least_change_taken_as_resolved": "0.65 eV"}, "hole barrier": {"bar": "missed, with an error in a change of substrate of 0.80 eV, against a bar of 0.40 and 1.71 for predicting no change", "least_change_taken_as_resolved": "0.8 eV"}}, "failed": {"a barrier's change between two metals on one substrate": "an error of 0.44 eV, against a bar of 0.40 and 0.38 for predicting no change", "work of separation": "an error in a change of 1.04 J/m², against a bar of 0.45 and 0.54 for predicting no change"}}, "known_limit": "Against measurements of liquid metals on crystals with a gap, this method's works of separation did worse than predicting no change. They are those of ideal, clean faces, and can be many times the measured ones, above all on diamond, SiC and nitrides. Where our DFT code holds a lanthanide's 4f shell in the core, it uses pslibrary's PAW files with an added f projector. That projector was set by agreement with VASP, so a repeat in VASP isn't wholly independent.", "no_result": "In the learned potential PET-MAD the two crystals' atoms mix at once, so the search found no abrupt interface.", "run_times": ["HSE06 band edges of a bulk crystal in our DFT code (8 atoms): 9 s on 16 vCPUs (AMD EPYC).", "r²SCAN+rVV10 potentials and edges of a bulk crystal in our DFT code (8 atoms): 6 s on 16 vCPUs (AMD EPYC)."]}